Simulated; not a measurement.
{"formula": "PdTa4S8", "space_group": "P6_3/mmc", "property": "orbital make-up of the electronic states", "method": {"name": "r²SCAN, with Löwdin's projections of the states", "program": "our DFT code", "known_error": "In our tests on 61 crystals, our DFT code and VASP agreed within 0.05 eV on a centre and 1 point on a share nine times in ten, but another choice of orbitals often changes a share by 10 to 60% of itself, and typically moves a centre by 0.1 eV, or by 0.3 for an early metal's d and 0.7 for a metal's p."}, "notes": ["Our DFT code projects the states on free atoms' orbitals, made orthogonal by Löwdin's method, and our own script averages over energy, so counts and shares are approximate.", "A shell's centre is the mean energy of the middle 80% of its filled states, over all its element's atoms, and its marks are the means around their 10% and 90% points. Its count includes its share of the bonds, so a formally empty shell has one too.", "Energies are from the Fermi level, and states are counted down to −12 eV, or −17 for Ta 5d and S 3p. A shell may have gaps between its marks, so its centre is a mean and needn't be a level. Weight in a distant band can pull a mark far out, and the centre too.", "Densities of states are of both spins, and are converged to about 5%, except beside narrow peaks and in dips. Those at the Fermi level are averaged over about 0.1 eV, so beside a steep edge they take in its tail.", "The rest of the states lies in shells that aren't named, such as most elements' outer s, or in no orbital, as between the atoms. Most metals' empty p shells aren't projected on, so their neighbours' counts and shares take in part of that weight.", "These states are calculated without spin–orbit coupling, which would split Ta 5d.", "The remaining notes are on the crystal's structure and ground state.", "r²SCAN can give a metal moments that are too large, or that the real one lacks, and can choose the wrong order."], "structure": {"cell": {"a": 6.688, "c": 12.432}, "sites": [["Pd", "2a", 0, 0, 0], ["Ta", "2b", 0, 0, 0.25], ["Ta", "6h", 0.4925, 0.985, 0.25], ["S", "4f", "1/3", "2/3", 0.1199], ["S", "12k", 0.1692, 0.3384, 0.6275]], "relaxed_in": "r²SCAN", "starting_structure": "a guess, made by putting other elements into another crystal's structure, and relaxing or resizing it with learned potentials"}, "values": {"filled_shells": {"Pd 4d": {"electrons_per_atom": 8.9, "centre_eV": -3.17, "lower_mark_eV": -5.6, "upper_mark_eV": -1.1}, "Ta 5d": {"electrons_per_atom": 3.9, "centre_eV": null, "lower_mark_eV": null, "upper_mark_eV": -0.4}, "S 3p": {"electrons_per_atom": 4.4, "centre_eV": -3.96, "lower_mark_eV": -6.2, "upper_mark_eV": -1.7}}, "states_at_the_fermi_level_per_eV_per_atom": 0.46, "mean_states_per_eV_per_atom_in_ranges_from_the_fermi_level": {"−1.5 to 0 eV": 0.44, "−0.3 to 0 eV": 0.48, "0 to 0.3 eV": 0.44, "0 to 1.5 eV": 0.21}, "shares_at_the_fermi_level_percent": {"Ta 5d": 51, "S 3p": 28, "Pd 4d": 15, "the rest": 7}, "states_at_the_fermi_level_per_eV_per_atom_of_its_element": {"Pd 4d": 0.88, "Ta 5d": 0.76, "S 3p": 0.2}}, "ground_state": {"method": "r²SCAN", "program": "our DFT code", "energy_above_hull_meV_per_atom": 0, "magnetic_order": "ferromagnetic"}, "notes_on_the_results": {"notes": ["Part of Ta 5d lies far down, among the s bands, which pull its lower mark down to −9.9 eV, and can pull its centre too, which comes out at −3.43 eV, so neither is given as a value.", "Within 1.5 eV of the Fermi level the density of states, per eV and atom and averaged over about 0.1 eV, is highest (0.69) at −0.40 eV. It stays above half of that from −0.88 to +0.28 eV. Within 1.5 eV of the Fermi level it is lowest (0.000) at the upper end of that range."]}, "run_times": {"this_property": ["Our DFT code, r²SCAN single point with density of states, 2 runs (26 atoms, 864-point k-mesh for the density of states, spin-polarised): 3.0 min (108 k-points) and 6.4 min (405 k-points) on 16 vCPUs (AMD EPYC)."]}}